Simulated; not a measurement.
{"formula": "Rb2LiTiSb2", "space_group": "Ibam", "property": "orbital make-up of the electronic states", "method": {"name": "r²SCAN+rVV10, with Löwdin's projections of the states", "program": "our DFT code", "known_error": "In our tests on 61 crystals, our DFT code and VASP agreed within 0.05 eV on a centre and 1 point on a share nine times in ten, but another choice of orbitals often changes a share by 10 to 60% of itself, and typically moves a centre by 0.1 eV, or by 0.3 for an early metal's d and 0.7 for a metal's p."}, "notes": ["Our DFT code projects the states on free atoms' orbitals, made orthogonal by Löwdin's method, and our own script averages over energy, so counts and shares are approximate.", "A shell's centre is the mean energy of the middle 80% of its filled states, over all its element's atoms, and its marks are the means around their 10% and 90% points. Its count includes its share of the bonds, so a formally empty shell has one too.", "Energies are from the valence-band top, and states are counted down to −17 eV. A shell may have gaps between its marks, so its centre is a mean and needn't be a level. Weight in a distant band can pull a mark far out, and the centre too.", "The shares of the highest filled and the lowest empty state are means over any states that are degenerate with them. Those within 0.3 eV can differ, since a flatter band nearby can outweigh that state.", "The rest of the states lies in shells that aren't named, such as most elements' outer s, or in no orbital, as between the atoms. Most metals' empty p shells aren't projected on, so their neighbours' counts and shares take in part of that weight.", "These states are calculated without spin–orbit coupling, which would split Rb 4p and Sb 5p.", "The remaining notes are on the crystal's structure and ground state.", "Without a U, the gap in r²SCAN+rVV10 of a compound with moments on an open d shell can be several times too narrow.", "r²SCAN+rVV10 can choose the wrong magnetic order, or give one to a crystal that really has none."], "values": {"filled_shells": {"Rb 4p": {"electrons_per_atom": 6.0, "centre_eV": -12.13, "lower_mark_eV": -12.3, "upper_mark_eV": -12.0}, "Ti 3d": {"electrons_per_atom": 2.8, "centre_eV": -1.08, "lower_mark_eV": -3.3, "upper_mark_eV": 0.0}, "Sb 5s": {"electrons_per_atom": 1.7, "centre_eV": -8.49, "lower_mark_eV": -8.9, "upper_mark_eV": -7.6}, "Sb 5p": {"electrons_per_atom": 4.4, "centre_eV": -1.62, "lower_mark_eV": -2.7, "upper_mark_eV": -0.9}}, "shares_within_0.3_eV_of_the_valence_band_top_percent": {"Ti 3d": 82, "Sb 5p": 10, "Sb 5s": 1, "the rest": 7}, "shares_within_0.3_eV_of_the_conduction_band_bottom_percent": {"Ti 3d": 84, "Sb 5p": 5, "the rest": 10}, "shares_of_the_highest_filled_state_percent": {"Ti 3d": 76, "Sb 5p": 14, "Sb 5s": 3, "the rest": 8}, "shares_of_the_lowest_empty_state_percent": {"Ti 3d": 87, "the rest": 13}}, "structure": {"cell": {"a": 6.941, "b": 16.394, "c": 6.808}, "sites": [["Rb", "8j", 0.2254, 0.1756, 0], ["Li", "4a", 0, 0, 0.25], ["Ti", "4b", 0.5, 0, 0.25], ["Sb", "8j", 0.23, 0.41, 0]], "relaxed_in": "r²SCAN+rVV10", "starting_structure": "a guess, made by putting other elements into another crystal's structure, and relaxing or resizing it with learned potentials"}, "ground_state": {"method": "r²SCAN+rVV10", "program": "our DFT code", "energy_above_hull_meV_per_atom": 0, "magnetic_order": "antiferromagnetic"}, "notes_on_the_results": {"notes": ["The highest energy at which Rb 4p holds most of the states is −11.98 eV, and the next band begins 2.75 eV above that."]}, "run_times": {"this_property": ["Our DFT code, r²SCAN+rVV10 single point with density of states (24 atoms, 5×5×5 k-mesh, 9×9×9 k-mesh for the density of states, spin-polarised): 14 min on 16 vCPUs (Intel Xeon)."]}}